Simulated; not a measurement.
{"material": "P-43n Ag₃PO₄(110) on P2₁/c As₂S₃(010)", "family": "junctions of semiconductors and insulators", "design": {"substrate": "As2S3", "film": "Ag3PO4", "fit": 1}, "method": "One abrupt interface between two stoichiometric slabs in vacuum, at 0 K, with the film strained to the substrate. Indices are on the axes of each space group's standard setting. Each crystal was relaxed beforehand in r²SCAN+rVV10 in VASP. The learned potential PET-MAD ranked its faces and endings, and with D3 chose the arrangement, and but for magnetic metals and some other magnets set the film's thinning and inner displacements and each slab's far face, which DFT holds as they are. r²SCAN+rVV10 in our DFT code (PAW, 480 eV, dipole correction) relaxed up to 6 Å on each side of the interface, and the same atoms of each slab alone, for up to three pairs of endings. The values are those of the pair with the highest work of separation less the cost of its two cuts, which is the potential's less what the bare slabs gain in DFT. Band edges are those of the unstrained bulk crystals in HSE06, plus any spin–orbit shift from r²SCAN in VASP, lined up by the atoms' potentials in each slab's middle, and followed to the interface along any field there.", "check_against_measurements": {"summary": "The valence offsets were compared with published measurements on 103 pairs, whatever face was measured, and the conduction offsets on 40, many of them derived from measured gaps. They were 0.91 and 0.93 eV off (root mean square). Half of the valence offsets were within 0.38 eV, but 19 missed by over 1 eV, and the worst by 3.9 eV. Sorted afterwards, those with a face that is said to be made neutral by a partly filled plane, or with a warning of a field, did no better than predicting no change, and those with a gap of over 6 eV were about 1.2 eV off. The work and the dipole are unchecked. About a fifth of the library was added after this comparison: most of its magnets, ordered alloys and semimetals, every crystal of over 24 atoms, and those with Pr, Nd or a noble gas.", "properties": {"valence offset": {"bar": "missed, with a mean error in a change of 0.92 eV, against a bar of 0.35 and 1.76 for predicting no change", "least_change_taken_as_resolved": "0.95 eV"}, "conduction offset": {"bar": "missed, with a mean error in a change of 0.70 eV, against a bar of 0.35 and 1.42 for predicting no change", "least_change_taken_as_resolved": "0.95 eV"}}}, "warnings": ["Nothing tests how far the two crystals would react in time, or whether this interface could be grown. Other faces, endings or oxygen contents can give very different values."], "caution": "Some of these results are doubtful; see the notes after them.", "substrate": {"formula": "As2S3", "space_group": "P2_1/c", "lattice_lengths_A": [4.258, 9.609, 12.206], "face": "(010)", "cells_in_the_ending": 1, "outer_planes_before_relaxing": "S₂, As₂S at 0.9 Å, As₂S at 2.0 Å, S₂ at 2.7 Å", "on_the_relaxed_bare_face": "each element's outermost atom lies at a depth of 0.0 Å for S and 0.7 Å for As", "hse06_gap_eV": 2.7, "r2scan_rvv10_gap_without_spin_orbit_coupling_eV": 2.06, "spin_orbit_coupling_included": true, "bare_ionisation_energy_eV": 6.29, "bare_electron_affinity_eV": 3.59}, "film": {"formula": "Ag3PO4", "space_group": "P-43n", "lattice_lengths_A": [5.982, 5.982, 5.982], "face": "(110)", "cells_in_the_ending": 1, "outer_planes_before_relaxing": "Ag, Ag₂O₂ at 1.0 Å, P₂O₄ at 2.1 Å (the cut goes through a plane of Ag₂, and leaves it partly filled, with Ag)", "on_the_relaxed_bare_face": "each element's outermost atom lies at a depth of 0.0 Å for Ag, 0.2 Å for O and 1.3 Å for P", "note": "The lattice lengths are the unstrained crystal's, and the bare levels the strained film's.", "hse06_gap_eV": 1.77, "r2scan_rvv10_gap_without_spin_orbit_coupling_eV": 0.56, "spin_orbit_coupling_included": true, "bare_ionisation_energy_eV": 6.26, "bare_electron_affinity_eV": 4.49}, "fit": "2 cells of Ag₃PO₄(110) on 2 of As₂S₃(010), with [1-10] along [100], in 97.7 Å² and 272 atoms; the film is strained by +0.7% and −4.1% in the plane and +2.8% along its normal", "values": {"valence_offset_eV": 0.75, "conduction_offset_eV": -0.19, "work_of_separation_J_per_m2": 0.66, "shortest_distance_across_A": 2.48, "interface_dipole_eV": 0.72, "alignment": "straddling (type I), with the lower conduction edge in Ag₃PO₄ and the higher valence edge in Ag₃PO₄"}, "standard_errors": {}, "definitions": {"valence_offset_eV": "The film's valence edge less the substrate's.", "conduction_offset_eV": "The film's conduction edge less the substrate's.", "work_of_separation_J_per_m2": "The energy to part the interface into two relaxed slabs, with the film still strained.", "shortest_distance_across_A": "The shortest distance between an atom of the substrate and one of the film.", "interface_dipole_eV": "How far joining raises the film's levels against the substrate's, from where a common vacuum level puts them."}, "search": ["the learned potential PET-MAD, with D3's dispersion, relaxed 32 placings, and has a work of separation of 0.67 J/m² for this one", "As₂S₃ ends, before relaxing and in one cell of its face, in S₂, As₂S at 0.9 Å, As₂S at 2.0 Å, S₂ at 2.7 Å", "Ag₃PO₄ ends, before relaxing and in one cell of its face, in Ag, Ag₂O₂ at 1.0 Å, P₂O₄ at 2.1 Å (the cut goes through a plane of Ag₂, and leaves it partly filled, with Ag)"], "other_endings": [], "bonding": "shortest distance across 2.48 Å (Ag–S, the film's atom first); contacts within 1.17 times their covalent radii and 0.7 Å of both atoms' shortest: Ag–S 5.1 per nm² at 2.48–2.86 Å, Ag–As 3.1 per nm² at 2.78–3.05 Å", "structure": {"cell_A": [[8.516, 0.0, 0.0], [-0.088, 11.472, 0.0], [0.0, 0.0, 57.6]], "symbols": "S S As As S S As As S S S S As As S S As As S S S S As As S S As As S S S S As As S S As As S S S S As As S S As As S S S S As As S S As As S S S S As As S S As As S S S S As As S S As As S S Ag O O Ag Ag P P O O O O Ag Ag O O Ag Ag O O Ag Ag P P O O O O Ag Ag O O Ag Ag O O Ag Ag P P O O O O Ag Ag O O Ag Ag O O Ag Ag P P O O O O Ag Ag O O Ag Ag O O Ag Ag P P O O O O Ag Ag O O Ag Ag O O Ag Ag P P O O O O Ag Ag O O Ag Ag O O Ag Ag P P O O O O Ag Ag O O Ag Ag O O Ag Ag P P O O O O Ag Ag O O Ag Ag O O Ag Ag P P O O O O Ag Ag O O Ag Ag O O Ag Ag P P O O O O Ag Ag O O Ag Ag O O Ag Ag P P O O O O Ag Ag O O Ag Ag O O Ag Ag P P O O O O Ag Ag O O Ag", "substrate_atoms": 80, "positions_from_the_learned_potential_A": [[0.11, 9.72, 7.02], [0.16, 4.65, 7.12], [1.6, 11.31, 7.7], [1.66, 3.08, 7.8], [2.47, 7.18, 8.02], [0.38, 1.44, 8.74], [3.75, 8.82, 9.0], [3.77, 5.61, 9.06], [2.23, 10.38, 9.65], [2.28, 4.01, 9.77], [2.02, 7.48, 11.83], [2.08, 1.14, 12.01], [0.55, 5.89, 12.56], [0.57, 2.69, 12.68], [3.93, 10.07, 12.83], [1.84, 4.33, 13.66], [2.65, 8.43, 13.81], [2.72, 0.15, 13.93], [4.16, 6.88, 14.48], [4.2, 1.75, 14.66], [-0.03, 9.72, 16.63], [0.0, 4.6, 16.81], [1.45, 11.32, 17.36], [1.51, 3.04, 17.49], [2.33, 7.14, 17.63], [0.24, 1.4, 18.47], [3.6, 8.78, 18.61], [3.62, 5.58, 18.73], [2.09, 10.33, 19.29], [2.14, 3.99, 19.46], [1.82, 7.54, 21.51], [1.9, 1.03, 21.62], [0.35, 5.88, 22.07], [0.38, 2.64, 22.07], [3.69, 10.05, 22.84], [1.63, 4.28, 23.08], [2.32, 8.34, 23.6], [2.33, 0.21, 23.7], [3.86, 6.78, 24.22], [3.87, 1.77, 24.39], [4.37, 9.72, 7.02], [4.42, 4.65, 7.12], [5.86, 11.31, 7.7], [5.92, 3.08, 7.8], [6.73, 7.18, 8.02], [4.64, 1.44, 8.74], [8.01, 8.82, 9.0], [8.03, 5.61, 9.06], [6.49, 10.38, 9.65], [6.54, 4.01, 9.77], [6.28, 7.48, 11.83], [6.34, 1.14, 12.01], [4.81, 5.89, 12.56], [4.83, 2.69, 12.68], [8.18, 10.07, 12.83], [6.1, 4.33, 13.66], [6.91, 8.43, 13.81], [6.98, 0.15, 13.93], [8.42, 6.88, 14.48], [8.46, 1.75, 14.66], [4.23, 9.72, 16.63], [4.26, 4.6, 16.81], [5.7, 11.32, 17.36], [5.77, 3.04, 17.49], [6.59, 7.14, 17.63], [4.5, 1.4, 18.47], [7.86, 8.78, 18.61], [7.88, 5.58, 18.73], [6.35, 10.33, 19.29], [6.4, 3.99, 19.46], [6.03, 7.54, 21.64], [5.97, 1.02, 21.75], [4.53, 5.94, 22.22], [4.48, 2.6, 22.35], [7.92, 10.03, 22.75], [5.82, 4.31, 23.28], [6.69, 8.34, 23.69], [6.76, 0.21, 23.75], [8.29, 6.69, 24.12], [8.22, 1.97, 24.13], [5.07, 8.14, 50.58], [2.83, 7.53, 50.32], [6.6, 4.2, 50.42], [7.79, 2.45, 49.86], [1.85, 5.6, 50.03], [2.51, 2.67, 49.1], [6.72, 5.24, 49.29], [5.48, 6.16, 49.25], [8.01, 6.09, 49.49], [1.31, 3.59, 49.39], [3.73, 3.53, 48.7], [3.72, 5.73, 47.85], [5.48, 2.49, 47.73], [2.1, 7.47, 47.9], [6.86, 4.51, 47.91], [0.12, 7.28, 47.05], [0.4, 4.43, 47.04], [6.68, 7.4, 46.04], [2.44, 4.56, 46.06], [3.34, 2.5, 45.83], [5.73, 5.32, 45.93], [6.72, 2.56, 44.76], [2.44, 5.43, 44.77], [1.17, 6.31, 44.8], [3.71, 6.31, 44.75], [5.45, 3.44, 44.73], [7.99, 3.44, 44.78], [7.79, 5.41, 43.62], [1.38, 2.53, 43.63], [6.67, 7.41, 43.49], [2.45, 4.55, 43.49], [4.55, 6.85, 42.59], [4.57, 3.98, 42.59], [2.43, 7.42, 41.69], [6.69, 4.54, 41.69], [7.83, 2.55, 41.57], [1.35, 5.4, 41.56], [2.46, 2.56, 40.41], [6.7, 5.43, 40.42], [5.42, 6.31, 40.45], [7.97, 6.31, 40.4], [1.19, 3.44, 40.38], [3.73, 3.44, 40.44], [3.53, 5.41, 39.27], [5.64, 2.53, 39.28], [2.42, 7.41, 39.14], [6.71, 4.55, 39.14], [0.29, 6.85, 38.24], [0.31, 3.98, 38.24], [6.69, 7.42, 37.34], [2.44, 4.54, 37.34], [3.57, 2.55, 37.22], [5.6, 5.4, 37.21], [6.72, 2.56, 36.06], [2.44, 5.43, 36.07], [1.17, 6.31, 36.1], [3.71, 6.31, 36.05], [5.45, 3.44, 36.03], [7.99, 3.44, 36.09], [7.79, 5.41, 34.92], [1.38, 2.53, 34.93], [6.67, 7.41, 34.79], [2.45, 4.55, 34.79], [4.55, 6.85, 33.89], [4.57, 3.98, 33.9], [2.43, 7.42, 32.99], [6.69, 4.54, 32.99], [7.83, 2.55, 32.87], [1.35, 5.4, 32.86], [2.46, 2.56, 31.71], [6.7, 5.43, 31.72], [5.42, 6.31, 31.75], [7.97, 6.31, 31.7], [1.19, 3.44, 31.68], [3.73, 3.44, 31.74], [3.53, 5.39, 30.51], [5.37, 2.5, 30.37], [2.44, 7.41, 30.44], [6.67, 4.55, 30.44], [0.43, 7.04, 29.44], [0.17, 4.21, 29.5], [7.1, 8.09, 28.64], [2.28, 4.36, 28.75], [3.41, 2.42, 28.21], [5.7, 5.57, 28.63], [6.74, 2.41, 27.47], [2.47, 5.24, 27.46], [1.17, 6.09, 27.29], [3.69, 6.15, 27.64], [5.52, 3.36, 27.52], [8.03, 3.26, 27.3], [7.91, 5.0, 25.9], [1.45, 2.47, 25.96], [6.4, 6.71, 26.64], [2.7, 4.32, 26.25], [4.97, 4.48, 25.59], [5.11, 2.41, 50.58], [2.87, 1.79, 50.32], [6.55, 9.93, 50.42], [7.75, 8.18, 49.86], [1.81, 11.33, 50.03], [2.46, 8.41, 49.1], [6.68, 10.98, 49.29], [5.52, 0.42, 49.25], [8.05, 0.35, 49.49], [1.26, 9.33, 49.39], [3.69, 9.26, 48.7], [3.67, 11.47, 47.85], [5.43, 8.22, 47.73], [2.14, 1.74, 47.9], [6.81, 10.24, 47.91], [0.16, 1.55, 47.05], [0.36, 10.17, 47.04], [6.73, 1.66, 46.04], [2.4, 10.3, 46.06], [3.3, 8.24, 45.83], [5.69, 11.06, 45.93], [6.68, 8.3, 44.76], [2.39, 11.16, 44.77], [1.21, 0.57, 44.8], [3.75, 0.57, 44.75], [5.4, 9.17, 44.73], [7.95, 9.18, 44.78], [7.75, 11.15, 43.62], [1.33, 8.27, 43.63], [6.72, 1.67, 43.49], [2.4, 10.29, 43.49], [4.59, 1.11, 42.59], [4.53, 9.72, 42.59], [2.48, 1.68, 41.69], [6.65, 10.28, 41.69], [7.78, 8.28, 41.57], [1.3, 11.14, 41.56], [2.42, 8.3, 40.41], [6.65, 11.16, 40.42], [5.47, 0.57, 40.45], [8.01, 0.57, 40.4], [1.14, 9.17, 40.38], [3.69, 9.18, 40.44], [3.49, 11.15, 39.27], [5.59, 8.27, 39.28], [2.46, 1.67, 39.14], [6.66, 10.29, 39.14], [0.34, 1.11, 38.24], [0.27, 9.72, 38.24], [6.73, 1.68, 37.34], [2.39, 10.28, 37.34], [3.52, 8.28, 37.22], [5.56, 11.14, 37.21], [6.68, 8.3, 36.06], [2.39, 11.16, 36.07], [1.21, 0.57, 36.1], [3.75, 0.57, 36.05], [5.4, 9.17, 36.03], [7.95, 9.18, 36.09], [7.75, 11.15, 34.92], [1.33, 8.27, 34.93], [6.72, 1.67, 34.79], [2.4, 10.29, 34.79], [4.59, 1.11, 33.89], [4.53, 9.72, 33.9], [2.48, 1.68, 32.99], [6.65, 10.28, 32.99], [7.78, 8.28, 32.87], [1.3, 11.14, 32.86], [2.42, 8.3, 31.71], [6.65, 11.16, 31.72], [5.47, 0.57, 31.75], [8.01, 0.57, 31.7], [1.14, 9.17, 31.68], [3.69, 9.18, 31.74], [3.32, 11.11, 30.65], [5.58, 8.14, 30.42], [2.48, 1.66, 30.45], [6.63, 10.27, 30.45], [0.47, 1.35, 29.45], [0.09, 9.98, 29.44], [6.84, 1.66, 28.84], [2.11, 10.13, 28.63], [3.56, 8.29, 28.45], [5.41, 11.01, 28.67], [6.65, 8.12, 27.16], [2.35, 10.98, 27.34], [1.24, 0.46, 27.15], [3.75, 0.31, 27.49], [5.36, 9.01, 27.1], [7.74, 8.83, 26.3], [7.51, 10.97, 26.5], [1.52, 8.08, 26.42], [6.58, 1.39, 26.35], [2.51, 10.04, 26.12], [4.8, 10.13, 25.21]], "relaxed_positions_A": [[0.11, 9.72, 7.02], [0.16, 4.65, 7.12], [1.6, 11.31, 7.7], [1.66, 3.08, 7.8], [2.47, 7.18, 8.02], [0.38, 1.44, 8.74], [3.75, 8.82, 9.0], [3.77, 5.61, 9.06], [2.23, 10.38, 9.65], [2.28, 4.01, 9.77], [2.02, 7.48, 11.83], [2.08, 1.14, 12.01], [0.55, 5.89, 12.56], [0.57, 2.69, 12.68], [3.93, 10.07, 12.83], [1.84, 4.33, 13.66], [2.65, 8.43, 13.81], [2.72, 0.15, 13.93], [4.16, 6.88, 14.48], [4.2, 1.75, 14.66], [-0.03, 9.72, 16.63], [0.0, 4.6, 16.81], [1.45, 11.32, 17.36], [1.51, 3.04, 17.49], [2.33, 7.14, 17.63], [0.24, 1.4, 18.47], [3.6, 8.78, 18.61], [3.62, 5.58, 18.73], [2.09, 10.33, 19.29], [2.14, 3.99, 19.46], [1.81, 7.56, 21.48], [1.89, 1.07, 21.62], [0.35, 5.91, 22.07], [0.36, 2.66, 22.1], [3.67, 10.09, 22.84], [1.62, 4.31, 23.1], [2.3, 8.38, 23.58], [2.32, 0.25, 23.69], [3.84, 6.81, 24.22], [3.85, 1.83, 24.38], [4.37, 9.72, 7.02], [4.42, 4.65, 7.12], [5.86, 11.31, 7.7], [5.92, 3.08, 7.8], [6.73, 7.18, 8.02], [4.64, 1.44, 8.74], [8.01, 8.82, 9.0], [8.03, 5.61, 9.06], [6.49, 10.38, 9.65], [6.54, 4.01, 9.77], [6.28, 7.48, 11.83], [6.34, 1.14, 12.01], [4.81, 5.89, 12.56], [4.83, 2.69, 12.68], [8.18, 10.07, 12.83], [6.1, 4.33, 13.66], [6.91, 8.43, 13.81], [6.98, 0.15, 13.93], [8.42, 6.88, 14.48], [8.46, 1.75, 14.66], [4.23, 9.72, 16.63], [4.26, 4.6, 16.81], [5.7, 11.32, 17.36], [5.77, 3.04, 17.49], [6.59, 7.14, 17.63], [4.5, 1.4, 18.47], [7.86, 8.78, 18.61], [7.88, 5.58, 18.73], [6.35, 10.33, 19.29], [6.4, 3.99, 19.46], [6.05, 7.59, 21.65], [6.0, 1.05, 21.75], [4.55, 5.98, 22.23], [4.5, 2.64, 22.36], [7.94, 10.06, 22.76], [5.84, 4.35, 23.3], [6.72, 8.37, 23.73], [6.76, 0.25, 23.75], [8.3, 6.72, 24.12], [8.21, 1.99, 24.17], [5.08, 8.13, 50.54], [2.84, 7.51, 50.28], [6.6, 4.19, 50.38], [7.8, 2.44, 49.82], [1.86, 5.59, 49.99], [2.52, 2.66, 49.06], [6.73, 5.23, 49.25], [5.49, 6.15, 49.21], [8.01, 6.08, 49.44], [1.32, 3.58, 49.35], [3.74, 3.51, 48.66], [3.73, 5.72, 47.81], [5.48, 2.48, 47.69], [2.11, 7.46, 47.85], [6.86, 4.5, 47.86], [0.13, 7.27, 47.01], [0.41, 4.42, 47.0], [6.69, 7.39, 46.0], [2.45, 4.55, 46.02], [3.35, 2.49, 45.79], [5.74, 5.31, 45.88], [6.73, 2.55, 44.72], [2.45, 5.41, 44.73], [1.17, 6.3, 44.76], [3.72, 6.3, 44.7], [5.45, 3.43, 44.69], [8.0, 3.43, 44.74], [7.8, 5.4, 43.58], [1.39, 2.52, 43.59], [6.68, 7.4, 43.45], [2.46, 4.54, 43.45], [4.56, 6.84, 42.55], [4.58, 3.97, 42.55], [2.44, 7.41, 41.64], [6.7, 4.53, 41.64], [7.83, 2.53, 41.52], [1.35, 5.39, 41.51], [2.47, 2.55, 40.37], [6.7, 5.41, 40.38], [5.43, 6.3, 40.41], [7.98, 6.3, 40.35], [1.2, 3.43, 40.34], [3.74, 3.43, 40.39], [3.54, 5.4, 39.23], [5.64, 2.52, 39.24], [2.42, 7.4, 39.1], [6.71, 4.54, 39.1], [0.3, 6.84, 38.2], [0.32, 3.97, 38.2], [6.7, 7.41, 37.3], [2.44, 4.53, 37.3], [3.58, 2.53, 37.17], [5.61, 5.39, 37.16], [6.73, 2.55, 36.02], [2.45, 5.41, 36.03], [1.17, 6.3, 36.06], [3.72, 6.3, 36.01], [5.45, 3.43, 35.99], [8.0, 3.43, 36.04], [7.8, 5.4, 34.88], [1.39, 2.52, 34.89], [6.68, 7.4, 34.75], [2.46, 4.54, 34.75], [4.56, 6.84, 33.85], [4.58, 3.97, 33.85], [2.44, 7.41, 32.95], [6.7, 4.53, 32.95], [7.83, 2.53, 32.83], [1.35, 5.39, 32.82], [2.47, 2.55, 31.67], [6.7, 5.41, 31.68], [5.43, 6.3, 31.71], [7.98, 6.3, 31.66], [1.2, 3.43, 31.64], [3.74, 3.43, 31.69], [3.42, 5.38, 30.58], [5.48, 2.5, 30.43], [2.45, 7.41, 30.38], [6.69, 4.55, 30.39], [0.39, 6.96, 29.44], [0.18, 4.12, 29.47], [7.12, 8.09, 28.6], [2.27, 4.35, 28.7], [3.53, 2.41, 28.3], [5.59, 5.52, 28.67], [6.75, 2.39, 27.43], [2.47, 5.26, 27.45], [1.18, 6.11, 27.26], [3.68, 6.19, 27.67], [5.51, 3.31, 27.45], [8.02, 3.26, 27.25], [7.97, 5.03, 25.9], [1.5, 2.53, 26.01], [6.38, 6.66, 26.64], [2.73, 4.38, 26.21], [5.0, 4.61, 25.62], [5.12, 2.39, 50.54], [2.88, 1.78, 50.28], [6.56, 9.92, 50.38], [7.75, 8.17, 49.82], [1.81, 11.32, 49.99], [2.47, 8.39, 49.06], [6.69, 10.97, 49.25], [5.53, 0.41, 49.21], [8.06, 0.34, 49.44], [1.27, 9.32, 49.35], [3.69, 9.25, 48.66], [3.68, 11.45, 47.81], [5.44, 8.21, 47.69], [2.15, 1.73, 47.85], [6.82, 10.23, 47.86], [0.17, 1.54, 47.01], [0.36, 10.16, 47.0], [6.73, 1.65, 46.0], [2.41, 10.28, 46.02], [3.31, 8.23, 45.79], [5.7, 11.05, 45.88], [6.68, 8.28, 44.72], [2.4, 11.15, 44.73], [1.22, 0.56, 44.76], [3.76, 0.56, 44.7], [5.41, 9.16, 44.69], [7.96, 9.16, 44.74], [7.75, 11.14, 43.58], [1.34, 8.26, 43.59], [6.73, 1.66, 43.45], [2.41, 10.28, 43.45], [4.6, 1.1, 42.55], [4.53, 9.71, 42.55], [2.48, 1.67, 41.64], [6.66, 10.26, 41.64], [7.79, 8.27, 41.52], [1.31, 11.13, 41.51], [2.43, 8.28, 40.37], [6.66, 11.15, 40.38], [5.48, 0.56, 40.41], [8.02, 0.56, 40.35], [1.15, 9.16, 40.34], [3.7, 9.16, 40.39], [3.5, 11.14, 39.23], [5.6, 8.26, 39.24], [2.47, 1.66, 39.1], [6.67, 10.28, 39.1], [0.34, 1.1, 38.2], [0.28, 9.71, 38.2], [6.74, 1.67, 37.3], [2.4, 10.26, 37.3], [3.53, 8.27, 37.17], [5.57, 11.13, 37.16], [6.68, 8.28, 36.02], [2.4, 11.15, 36.03], [1.22, 0.56, 36.06], [3.76, 0.56, 36.01], [5.41, 9.16, 35.99], [7.96, 9.16, 36.04], [7.75, 11.14, 34.88], [1.34, 8.26, 34.89], [6.73, 1.66, 34.75], [2.41, 10.28, 34.75], [4.6, 1.1, 33.85], [4.53, 9.71, 33.85], [2.48, 1.67, 32.95], [6.66, 10.26, 32.95], [7.79, 8.27, 32.83], [1.31, 11.13, 32.82], [2.43, 8.28, 31.67], [6.66, 11.15, 31.68], [5.48, 0.56, 31.71], [8.02, 0.56, 31.66], [1.15, 9.16, 31.64], [3.7, 9.16, 31.69], [3.36, 11.11, 30.63], [5.68, 8.16, 30.49], [2.49, 1.65, 30.4], [6.65, 10.27, 30.39], [0.47, 1.27, 29.45], [0.12, 9.89, 29.39], [6.86, 1.66, 28.8], [2.14, 10.18, 28.58], [3.67, 8.36, 28.54], [5.42, 11.0, 28.64], [6.63, 8.08, 27.12], [2.38, 11.01, 27.28], [1.29, 0.52, 27.1], [3.81, 0.3, 27.38], [5.34, 8.96, 27.06], [7.7, 8.78, 26.22], [7.62, 10.93, 26.59], [1.55, 8.12, 26.52], [6.62, 1.33, 26.33], [2.49, 10.05, 26.07], [4.85, 10.24, 25.25]], "largest_force_eV_per_A": 0.033}, "notes_on_the_results": {"warnings": ["Ag₃PO₄'s bare levels, and so the dipole, are those of its partly filled plane, and may be far from a real surface's. So may the line-up, where the crystals hardly bond.", "The joined cell has rearranged, moving an atom of O in Ag₃PO₄ by 1.2 Å, and another search could end elsewhere.", "Alone, the slab of Ag₃PO₄ has rearranged, moving an atom of Ag by 1.6 Å. Its bare levels are that slab's, and the work is measured against it."]}, "run_times": ["structure search with the learned potential PET-MAD and D3 (272 atoms): 1,026 s on 16 vCPUs (AMD EPYC).", "r²SCAN+rVV10 potentials and edges of a bulk crystal in our DFT code, 2 runs (16 to 20 atoms): 8 to 12 s each on 16 vCPUs (AMD EPYC, Intel Xeon).", "HSE06 band edges of a bulk crystal in our DFT code, 2 runs (16 to 20 atoms): 15 to 20 s each on 16 vCPUs (AMD EPYC).", "r²SCAN+rVV10 relaxation of a slab in our DFT code, 3 runs (80 to 272 atoms): 65 to 1,696 s each on 16 vCPUs (AMD EPYC).", "r²SCAN+rVV10 single point of a slab in our DFT code (272 atoms): 391 s on 60 vCPUs (AMD EPYC).", "r²SCAN+rVV10 single point of a slab in our DFT code, 2 runs (80 to 192 atoms): 39 to 259 s each on 16 vCPUs (AMD EPYC)."]}